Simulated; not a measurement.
{"material": "P3₁12 V₆C₅(0001) on P-3m1 SnSe₂(0001)", "family": "metals on semiconductors and insulators", "design": {"substrate": "SnSe2", "film": "V6C5", "fit": 1}, "method": "One abrupt interface between two stoichiometric slabs in vacuum, at 0 K, with the film strained to the substrate. Indices are on the axes of each space group's standard setting. Each crystal was relaxed beforehand in r²SCAN+rVV10 in VASP. The learned potential PET-MAD ranked its faces and endings, and with D3 chose the arrangement, and but for magnetic metals and some other magnets set the film's thinning and inner displacements and each slab's far face, which DFT holds as they are. r²SCAN+rVV10 in our DFT code (PAW, 480 eV, dipole correction) relaxed up to 6 Å on each side of the interface, and the same atoms of each slab alone, for up to three pairs of endings. The values are those of the pair with the highest work of separation less the cost of its two cuts, which is the potential's less what the bare slabs gain in DFT. Band edges are those of the unstrained bulk crystals in HSE06, plus any spin–orbit shift from r²SCAN in VASP, lined up by the atoms' potentials in each slab's middle, and followed to the interface along any field there.", "check_against_measurements": {"summary": "The barriers were compared with published measurements on 249 pairs, whatever face was measured and with a pair's two barriers related by its measured gap, and were 0.45 eV off for electrons and 0.53 for holes (root mean square), with the largest misses on wide gaps. Their differences between two substrates under one metal beat predicting none, though for electrons only narrowly without the gaps of over 5 eV, but those between two metals on one substrate didn't: they were 0.44 eV off against 0.38, though 70% of those measured at 0.2 eV or more had the right sign. The works were compared with those of 62 pairs, mostly from liquid drops on ceramics or glass and then raised by 28% (the median by which the solid metals' calculated surface energies exceed their liquids' measured surface tensions), and were 0.76 J/m² too high on average, most of all on nitrides, SiC and diamond, and their differences were worse than predicting none (1.04 against 0.54 J/m²). The dipole is unchecked. Where two metals' barriers were calculated to differ by 0.65 eV or more, the measured difference was typically a third of that, so a ranking of metals is the calculation's, and may not hold in real contacts. The 25 electron barriers that were calculated at 0.6 eV or less, with 1.5 eV or more for holes, were 0.5 eV too low on average. About a fifth of the library was added after this comparison: most of its magnets, ordered alloys and semimetals, every crystal of over 24 atoms, and those with Pr, Nd or a noble gas. Eleven electron barriers with those metals, seven of them Cr's, were then 0.77 eV off, or 0.43 without Cr on BN, which was 2.2 eV too low. Three more were stopped unfinished.", "properties": {"electron barrier": {"bar": "missed, with an error in a change of substrate of 0.63 eV, against a bar of 0.40 and 1.31 for predicting no change", "least_change_taken_as_resolved": "0.65 eV"}, "hole barrier": {"bar": "missed, with an error in a change of substrate of 0.80 eV, against a bar of 0.40 and 1.71 for predicting no change", "least_change_taken_as_resolved": "0.8 eV"}}, "failed": {"a barrier's change between two metals on one substrate": "an error of 0.44 eV, against a bar of 0.40 and 0.38 for predicting no change", "work of separation": "an error in a change of 1.04 J/m², against a bar of 0.45 and 0.54 for predicting no change"}}, "known_limit": "Against measurements of liquid metals on crystals with a gap, this method's works of separation did worse than predicting no change. They are those of ideal, clean faces, and can be many times the measured ones, above all on diamond, SiC and nitrides.", "warnings": ["Only those faces of V₆C₅ that have small cells were tried, so it may have one of lower energy.", "Nothing tests how far the two crystals would react in time, or whether this interface could be grown. Other faces, endings or oxygen contents can give very different values."], "caution": "Some of these results are doubtful; see the notes after them.", "substrate": {"formula": "SnSe2", "space_group": "P-3m1", "lattice_lengths_A": [3.835, 3.835, 6.22], "face": "(0001)", "cells_in_the_ending": 1, "outer_planes_before_relaxing": "Se, Sn at 1.6 Å", "on_the_relaxed_bare_face": "each element's outermost atom lies at a depth of 0.0 Å for Se and 1.6 Å for Sn", "hse06_gap_eV": 1.27, "r2scan_rvv10_gap_without_spin_orbit_coupling_eV": 0.89, "spin_orbit_coupling_included": true, "bare_ionisation_energy_eV": 6.45, "bare_electron_affinity_eV": 5.18}, "film": {"formula": "V6C5", "space_group": "P3_112", "lattice_lengths_A": [5.075, 5.075, 14.283], "face": "(0001)", "cells_in_the_ending": 1, "outer_planes_before_relaxing": "C, V₃ at 1.2 Å, C₃ at 2.4 Å (the cut goes through a plane of C₂, and leaves it partly filled, with C)", "on_the_relaxed_bare_face": "each element's outermost atom lies at a depth of 0.0 Å for C and 1.1 Å for V", "note": "The lattice lengths are the unstrained crystal's, and the bare levels the strained film's.", "bare_work_function_eV": 5.49}, "fit": "4 cells of V₆C₅(0001) on 7 of SnSe₂(0001), with [2-1-10] along [5-4-10], in 89.1 Å² and 216 atoms; the film is strained by +0.0% and +0.0% in the plane and +0.1% along its normal", "values": {"electron_barrier_eV": 0.26, "hole_barrier_eV": 1.01, "work_of_separation_J_per_m2": 1.96, "shortest_distance_across_A": 1.86, "interface_dipole_eV": 0.05}, "standard_errors": {}, "definitions": {"electron_barrier_eV": "The substrate's conduction edge less the Fermi level.", "hole_barrier_eV": "The Fermi level less the substrate's valence edge.", "work_of_separation_J_per_m2": "The energy to part the interface into two relaxed slabs, with the film still strained.", "shortest_distance_across_A": "The shortest distance between an atom of the substrate and one of the film.", "interface_dipole_eV": "How far joining raises the film's levels against the substrate's, from where a common vacuum level puts them."}, "search": ["the learned potential PET-MAD, with D3's dispersion, relaxed 32 placings, and has a work of separation of 2.22 J/m² for this one", "SnSe₂ ends, before relaxing and in one cell of its face, in Se, Sn at 1.6 Å", "V₆C₅ ends, before relaxing and in one cell of its face, in C, V₃ at 1.2 Å, C₃ at 2.4 Å (the cut goes through a plane of C₂, and leaves it partly filled, with C)", "V₆C₅ is chiral, and the search may have laid it in either hand"], "other_endings": [], "bonding": "shortest distance across 1.86 Å (C–Se, the film's atom first); contacts within 1.17 times their covalent radii and 0.7 Å of both atoms' shortest: C–Se 4.5 per nm² at 1.86–1.87 Å, V–Se 13.5 per nm² at 2.36–2.60 Å", "structure": {"cell_A": [[-1.917, 9.962, 0.0], [-7.669, -6.642, 0.0], [0.0, 0.0, 51.2]], "symbols": "Se Sn Se Se Sn Se Se Sn Se Se Sn Se Se Sn Se Se Sn Se Se Sn Se Se Sn Se Se Sn Se Se Sn Se Se Sn Se Se Sn Se Se Sn Se Se Sn Se Se Sn Se Se Sn Se Se Sn Se Se Sn Se Se Sn Se Se Sn Se Se Sn Se Se Sn Se Se Sn Se Se Sn Se Se Sn Se Se Sn Se Se Sn Se Se Sn Se C V V V C C C V V V C C V V V C C C V V V C C V V V C C C V V V C C V V V C C C V V V C C V V V C C C V V V C C V V V C C C V V V C C V V V C C C V V V C C V V V C C C V V V C C V V V C C C V V V C C V V V C C C V V V C C V V V C C C V V V C C V V V C C C V V V C", "substrate_atoms": 84, "positions_from_the_learned_potential_A": [[-3.83, -2.21, 6.7], [-5.74, -3.32, 8.27], [-5.75, -1.1, 9.85], [-3.83, -2.21, 12.88], [-5.75, -3.32, 14.45], [-5.75, -1.11, 16.03], [-3.83, -2.21, 19.1], [-5.75, -3.32, 20.67], [-5.75, -1.11, 22.25], [-3.88, -2.22, 25.48], [-5.74, -3.44, 27.01], [-5.84, -1.2, 29.73], [-5.74, 1.11, 6.7], [-7.66, 0.0, 8.27], [-7.66, 2.22, 9.85], [-5.75, 1.11, 12.88], [-7.67, 0.0, 14.45], [-7.67, 2.21, 16.03], [-5.75, 1.11, 19.1], [-7.67, 0.0, 20.67], [-7.67, 2.21, 22.25], [-5.74, 1.08, 25.48], [-7.78, 0.11, 26.97], [-7.91, 2.83, 29.62], [-1.91, 1.11, 6.7], [-3.83, 0.0, 8.27], [-3.83, 2.22, 9.85], [-1.92, 1.11, 12.88], [-3.83, 0.0, 14.45], [-3.83, 2.21, 16.03], [-1.92, 1.11, 19.1], [-3.83, 0.0, 20.67], [-3.83, 2.21, 22.25], [-1.99, 1.1, 25.14], [-3.74, 0.04, 26.95], [-4.84, 1.81, 29.78], [-3.83, 4.43, 6.7], [-5.74, 3.32, 8.27], [-5.75, 5.54, 9.85], [-3.83, 4.43, 12.88], [-5.75, 3.32, 14.45], [-5.75, 5.53, 16.03], [-3.83, 4.43, 19.1], [-5.75, 3.32, 20.67], [-5.75, 5.53, 22.25], [-3.85, 4.42, 25.1], [-5.75, 3.44, 26.75], [-5.23, 5.78, 29.65], [-7.66, 4.43, 6.7], [-9.58, 3.32, 8.27], [-7.66, -4.42, 9.85], [-7.67, 4.43, 12.88], [0.0, 0.0, 14.45], [-7.67, -4.43, 16.03], [-7.67, 4.43, 19.1], [0.0, 0.0, 20.67], [-7.67, -4.43, 22.25], [-7.66, 4.49, 25.17], [-0.03, -0.02, 26.55], [-0.59, 1.86, 29.64], [-7.66, -2.21, 6.7], [-1.91, 3.32, 8.27], [-1.91, 5.54, 9.85], [-7.67, -2.21, 12.88], [-1.92, 3.32, 14.45], [-1.92, 5.53, 16.03], [-7.67, -2.21, 19.1], [-1.92, 3.32, 20.67], [-1.92, 5.53, 22.25], [-7.67, -2.2, 25.58], [-2.1, 3.25, 26.78], [-1.38, 5.02, 29.81], [-1.91, 7.75, 6.7], [-3.83, 6.64, 8.27], [-1.91, -1.1, 9.85], [-1.92, 7.75, 12.88], [-3.83, 6.64, 14.45], [-1.92, -1.11, 16.03], [-1.92, 7.75, 19.1], [-3.83, 6.64, 20.67], [-1.92, -1.11, 22.25], [-1.84, 7.72, 25.07], [-3.68, 6.59, 26.67], [-1.5, -1.3, 29.62], [-4.96, 1.71, 44.5], [-3.49, 1.18, 43.4], [-5.17, -4.31, 43.4], [-5.25, 3.23, 43.3], [-5.6, 5.0, 42.3], [-3.68, 2.79, 42.29], [-6.55, 2.24, 42.29], [-6.98, 3.93, 41.14], [-3.92, 4.52, 41.13], [-4.93, 1.56, 41.05], [-3.35, 1.11, 39.9], [-5.27, -4.43, 39.89], [-3.55, 2.73, 38.69], [-6.66, 2.14, 38.68], [-5.62, 5.11, 38.6], [-6.85, 3.89, 37.51], [-4.96, 1.67, 37.51], [-4.02, 4.43, 37.51], [-5.25, 3.21, 36.42], [-5.4, -4.37, 36.34], [-3.25, 1.2, 36.33], [-3.67, 2.76, 35.13], [-6.53, 2.21, 35.13], [-4.95, 1.74, 33.89], [-3.86, 4.39, 33.98], [-6.97, 3.78, 33.91], [-5.28, 3.33, 32.81], [-3.31, 1.13, 32.66], [-5.32, -4.43, 32.77], [-5.56, 5.01, 31.92], [-6.55, 2.15, 31.64], [-3.82, 2.97, 31.57], [-4.15, 4.53, 30.5], [-4.0, -3.27, 44.5], [-4.45, 6.16, 43.4], [-6.13, 0.67, 43.4], [-4.3, -1.75, 43.3], [-4.64, 0.02, 42.3], [-2.72, -2.19, 42.29], [-5.6, -2.75, 42.29], [-6.02, -1.05, 41.14], [-2.96, -0.46, 41.13], [-3.98, -3.42, 41.05], [-4.31, 6.09, 39.9], [-6.23, 0.56, 39.89], [-4.51, 7.71, 38.69], [-5.7, -2.84, 38.68], [-4.66, 0.13, 38.6], [-5.89, -1.09, 37.51], [-4.0, -3.31, 37.51], [-3.06, -0.55, 37.51], [-4.29, -1.77, 36.42], [-6.36, 0.61, 36.34], [-4.21, 6.19, 36.33], [-2.73, -2.19, 35.13], [-5.6, -2.72, 35.12], [-4.06, -3.14, 33.92], [-2.95, -0.57, 33.9], [-5.99, -1.15, 33.79], [-4.32, -1.66, 32.68], [-4.34, 6.1, 32.86], [-6.19, 0.55, 32.67], [-4.45, -0.03, 31.48], [-5.75, -2.85, 31.53], [-2.72, -2.19, 31.67], [-2.96, -0.6, 30.44], [-1.13, 5.03, 44.5], [-7.33, -2.14, 43.4], [-1.34, -0.99, 43.4], [-1.42, 6.55, 43.3], [-1.76, 8.32, 42.3], [-7.51, -0.53, 42.29], [-2.72, 5.56, 42.29], [-3.14, 7.25, 41.14], [-7.75, 1.2, 41.13], [-1.1, 4.88, 41.05], [-7.19, -2.21, 39.9], [-1.44, -1.1, 39.89], [-7.39, -0.59, 38.69], [-2.82, 5.46, 38.68], [-1.79, 8.43, 38.6], [-3.02, 7.21, 37.51], [-1.12, 4.99, 37.51], [-7.85, 1.11, 37.51], [-1.42, 6.53, 36.42], [-1.57, -1.05, 36.34], [-7.09, -2.12, 36.33], [-7.49, -0.54, 35.11], [-2.69, 5.56, 35.14], [-1.11, 5.15, 33.88], [-7.67, 1.05, 33.88], [-3.11, 7.14, 33.91], [-1.45, 6.7, 32.73], [-7.2, -2.18, 32.68], [-1.44, -1.11, 32.78], [-1.68, 8.36, 31.73], [-2.77, 5.47, 31.68], [-7.6, -0.39, 31.39], [-7.89, 1.18, 30.42], [-0.17, 0.05, 44.5], [-8.28, 2.84, 43.4], [-2.3, 3.99, 43.4], [-0.46, 1.57, 43.3], [-0.8, 3.34, 42.3], [-6.55, -5.51, 42.29], [-1.76, 0.57, 42.29], [-2.18, 2.27, 41.14], [-6.79, -3.78, 41.13], [-0.14, -0.1, 41.05], [-8.15, 2.77, 39.9], [-2.4, 3.88, 39.89], [-8.35, 4.39, 38.69], [-1.87, 0.48, 38.68], [-0.83, 3.45, 38.6], [-2.06, 2.23, 37.51], [-0.16, 0.01, 37.51], [-6.89, -3.87, 37.51], [-0.46, 1.55, 36.42], [-2.53, 3.93, 36.34], [-8.05, 2.87, 36.33], [-6.56, -5.51, 35.14], [-1.77, 0.58, 35.13], [-0.2, 0.14, 33.94], [-6.77, -3.89, 33.92], [-2.18, 2.15, 33.83], [-0.5, 1.68, 32.78], [-8.16, 2.77, 32.8], [-2.4, 3.9, 32.75], [-0.79, 3.35, 31.7], [-1.73, 0.44, 31.62], [-6.65, -5.48, 31.63], [-6.86, -3.91, 30.45]], "relaxed_positions_A": [[-3.83, -2.21, 6.7], [-5.74, -3.32, 8.27], [-5.75, -1.1, 9.85], [-3.83, -2.21, 12.88], [-5.75, -3.32, 14.45], [-5.75, -1.11, 16.03], [-3.83, -2.21, 19.1], [-5.75, -3.32, 20.67], [-5.75, -1.11, 22.25], [-3.87, -2.23, 25.44], [-5.77, -3.44, 26.96], [-5.83, -1.2, 29.8], [-5.74, 1.11, 6.7], [-7.66, 0.0, 8.27], [-7.66, 2.22, 9.85], [-5.75, 1.11, 12.88], [-7.67, 0.0, 14.45], [-7.67, 2.21, 16.03], [-5.75, 1.11, 19.1], [-7.67, 0.0, 20.67], [-7.67, 2.21, 22.25], [-5.73, 1.07, 25.41], [-7.77, 0.11, 26.92], [-7.93, 2.85, 29.67], [-1.91, 1.11, 6.7], [-3.83, 0.0, 8.27], [-3.83, 2.22, 9.85], [-1.92, 1.11, 12.88], [-3.83, 0.0, 14.45], [-3.83, 2.21, 16.03], [-1.92, 1.11, 19.1], [-3.83, 0.0, 20.67], [-3.83, 2.21, 22.25], [-1.99, 1.11, 25.11], [-3.74, 0.03, 26.91], [-4.83, 1.79, 29.85], [-3.83, 4.43, 6.7], [-5.74, 3.32, 8.27], [-5.75, 5.54, 9.85], [-3.83, 4.43, 12.88], [-5.75, 3.32, 14.45], [-5.75, 5.53, 16.03], [-3.83, 4.43, 19.1], [-5.75, 3.32, 20.67], [-5.75, 5.53, 22.25], [-3.85, 4.42, 25.12], [-5.76, 3.41, 26.75], [-5.24, 5.67, 29.6], [-7.66, 4.43, 6.7], [-9.58, 3.32, 8.27], [-7.66, -4.42, 9.85], [-7.67, 4.43, 12.88], [0.0, 0.0, 14.45], [-7.67, -4.43, 16.03], [-7.67, 4.43, 19.1], [0.0, 0.0, 20.67], [-7.67, -4.43, 22.25], [-7.65, 4.49, 25.14], [-0.03, -0.02, 26.52], [-0.61, 1.84, 29.69], [-7.66, -2.21, 6.7], [-1.91, 3.32, 8.27], [-1.91, 5.54, 9.85], [-7.67, -2.21, 12.88], [-1.92, 3.32, 14.45], [-1.92, 5.53, 16.03], [-7.67, -2.21, 19.1], [-1.92, 3.32, 20.67], [-1.92, 5.53, 22.25], [-7.68, -2.2, 25.51], [-2.07, 3.25, 26.78], [-1.33, 5.05, 29.86], [-1.91, 7.75, 6.7], [-3.83, 6.64, 8.27], [-1.91, -1.1, 9.85], [-1.92, 7.75, 12.88], [-3.83, 6.64, 14.45], [-1.92, -1.11, 16.03], [-1.92, 7.75, 19.1], [-3.83, 6.64, 20.67], [-1.92, -1.11, 22.25], [-1.84, 7.72, 25.02], [-3.66, 6.62, 26.67], [-1.48, -1.31, 29.68], [-4.97, 1.71, 44.56], [-3.5, 1.18, 43.46], [-5.18, -4.31, 43.46], [-5.26, 3.23, 43.36], [-5.6, 5.0, 42.36], [-3.68, 2.79, 42.35], [-6.56, 2.24, 42.35], [-6.98, 3.93, 41.2], [-3.92, 4.52, 41.2], [-4.94, 1.56, 41.11], [-3.36, 1.11, 39.96], [-5.28, -4.43, 39.96], [-3.56, 2.73, 38.75], [-6.67, 2.14, 38.74], [-5.63, 5.11, 38.67], [-6.86, 3.89, 37.57], [-4.96, 1.67, 37.57], [-4.02, 4.43, 37.57], [-5.26, 3.21, 36.48], [-5.41, -4.37, 36.41], [-3.26, 1.2, 36.4], [-3.68, 2.77, 35.19], [-6.54, 2.22, 35.19], [-4.97, 1.77, 33.95], [-3.86, 4.39, 34.03], [-6.98, 3.79, 33.95], [-5.29, 3.35, 32.86], [-3.33, 1.12, 32.74], [-5.31, -4.43, 32.82], [-5.55, 5.02, 31.92], [-6.56, 2.17, 31.69], [-3.8, 2.92, 31.65], [-4.1, 4.52, 30.54], [-4.01, -3.27, 44.56], [-4.46, 6.16, 43.46], [-6.14, 0.67, 43.46], [-4.3, -1.75, 43.36], [-4.64, 0.02, 42.36], [-2.73, -2.19, 42.35], [-5.6, -2.75, 42.35], [-6.02, -1.05, 41.2], [-2.96, -0.46, 41.2], [-3.98, -3.42, 41.11], [-4.32, 6.09, 39.96], [-6.24, 0.56, 39.96], [-4.52, 7.72, 38.75], [-5.71, -2.84, 38.74], [-4.67, 0.13, 38.67], [-5.9, -1.09, 37.57], [-4.0, -3.31, 37.57], [-3.07, -0.55, 37.57], [-4.3, -1.77, 36.48], [-6.37, 0.61, 36.41], [-4.22, 6.19, 36.4], [-2.73, -2.18, 35.2], [-5.6, -2.74, 35.19], [-4.05, -3.15, 33.97], [-2.94, -0.57, 33.97], [-6.01, -1.17, 33.89], [-4.33, -1.64, 32.77], [-4.34, 6.1, 32.89], [-6.19, 0.56, 32.75], [-4.48, -0.01, 31.57], [-5.74, -2.83, 31.6], [-2.74, -2.18, 31.71], [-2.98, -0.59, 30.51], [-1.13, 5.03, 44.56], [-7.33, -2.14, 43.46], [-1.34, -0.99, 43.46], [-1.43, 6.55, 43.36], [-1.77, 8.32, 42.36], [-7.52, -0.53, 42.35], [-2.73, 5.56, 42.35], [-3.15, 7.25, 41.2], [-7.76, 1.2, 41.2], [-1.11, 4.88, 41.11], [-7.19, -2.21, 39.96], [-1.45, -1.1, 39.96], [-7.39, -0.59, 38.75], [-2.83, 5.46, 38.74], [-1.79, 8.43, 38.67], [-3.02, 7.22, 37.57], [-1.13, 4.99, 37.57], [-7.86, 1.11, 37.57], [-1.43, 6.54, 36.48], [-1.57, -1.05, 36.41], [-7.09, -2.12, 36.4], [-7.5, -0.54, 35.18], [-2.7, 5.56, 35.2], [-1.15, 5.14, 33.93], [-7.68, 1.05, 33.95], [-3.13, 7.15, 33.96], [-1.45, 6.7, 32.8], [-7.2, -2.19, 32.75], [-1.45, -1.11, 32.83], [-1.69, 8.36, 31.77], [-2.78, 5.47, 31.71], [-7.58, -0.4, 31.49], [-7.86, 1.18, 30.48], [-0.17, 0.05, 44.56], [-8.29, 2.84, 43.46], [-2.3, 3.99, 43.46], [-0.47, 1.57, 43.36], [-0.81, 3.34, 42.36], [-6.56, -5.51, 42.35], [-1.77, 0.57, 42.35], [-2.19, 2.27, 41.2], [-6.8, -3.78, 41.2], [-0.15, -0.1, 41.11], [-8.15, 2.77, 39.96], [-2.41, 3.88, 39.96], [-8.35, 4.39, 38.75], [-1.87, 0.48, 38.74], [-0.83, 3.45, 38.67], [-2.06, 2.23, 37.57], [-0.17, 0.01, 37.57], [-6.9, -3.87, 37.57], [-0.47, 1.55, 36.48], [-2.53, 3.93, 36.41], [-8.05, 2.87, 36.4], [-6.56, -5.52, 35.2], [-1.77, 0.58, 35.19], [-0.2, 0.15, 33.97], [-6.77, -3.91, 33.99], [-2.18, 2.15, 33.9], [-0.49, 1.69, 32.83], [-8.17, 2.76, 32.84], [-2.4, 3.91, 32.81], [-0.77, 3.35, 31.76], [-1.73, 0.45, 31.65], [-6.63, -5.47, 31.66], [-6.86, -3.9, 30.49]], "largest_force_eV_per_A": 0.04}, "notes_on_the_results": {"warnings": ["The joined cell has rearranged, moving an atom of Se in SnSe₂ by 1.8 Å, and another search could end elsewhere.", "The crystals have begun to react or mix, and the values include that. These atoms have lost at least half of their shortest bonds to their own crystal, and are bonded to the other: 3 Se of SnSe₂ (from Sn to V) and 4 Se of SnSe₂ (from Sn to C)."]}, "run_times": ["structure search with the learned potential PET-MAD and D3 (216 atoms): 496 s on 16 vCPUs (Intel Xeon).", "r²SCAN+rVV10 potentials and edges of a bulk crystal in our DFT code (3 atoms): 5 s on 16 vCPUs (Intel Xeon).", "HSE06 band edges of a bulk crystal in our DFT code (3 atoms): 6 s on 16 vCPUs (AMD EPYC).", "r²SCAN+rVV10 relaxation of a slab in our DFT code, 3 runs (84 to 216 atoms): 26 to 887 s each on 16 vCPUs (AMD EPYC).", "r²SCAN+rVV10 single point of a slab in our DFT code (216 atoms): 332 s on 60 vCPUs (AMD EPYC).", "r²SCAN+rVV10 single point of a slab in our DFT code, 2 runs (84 to 132 atoms): 81 to 139 s each on 16 vCPUs (AMD EPYC)."]}